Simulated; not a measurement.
{"formula": "Y2(CO3)3", "space_group": "I2_13", "property": "surface energy and band edges", "of": {"face": "(1 1 0)", "terminations": ["half a plane of CO, with O at 0.14 Å beneath it as cut", "half a plane of CO, with O at 0.14 Å beneath it as cut"]}, "method": {"name": "r²SCAN on a slab", "program": "dft"}, "notes": ["The cut leaves half of one plane on each side, and a face that ends in a whole plane can have very different values.", "The cut breaks 8.5 Y–O (2.35 to 2.55 Å) and 1.7 C–O (1.28 Å) bonds per nm², for the two new faces together.", "The slab's two sides end in the same planes, but their atoms may lie differently, so its energy and stress are their means, and any pair of numbers has one for each.", "The slab is bare and stoichiometric. A learned potential (PET-OMat) chose its cut and starting positions, from which r²SCAN relaxed it, with its middle held.", "The remaining notes are on the crystal's structure and ground state.", "The gap in r²SCAN is typically 20 to 30% too narrow, by our tests."], "caution": "Some of these results are doubtful; see the notes after them.", "structure": {"cell": {"a": 9.12}, "sites": [["Y", "8a", 0.0281, 0.0281, 0.0281], ["C", "12b", 0.3371, 0, 0.25], ["O", "12b", 0.4778, 0, 0.25], ["O", "24c", 0.0032, 0.3723, 0.2694]], "relaxed_in": "r²SCAN", "starting_structure": "a guess, made by putting other elements into another crystal's structure, and relaxing or resizing it with learned potentials", "slab": {"atoms": 168, "thickness_A": 19.3, "surface_cell": {"a": 7.9, "b": 15.12, "gamma": 100.0}}}, "values": {"mean_surface_energy_J_per_m2": null, "ionisation_energy_eV": null, "electron_affinity_eV": null}, "ground_state": {"method": "r²SCAN", "program": "dft", "energy_above_hull_meV_per_atom": 0, "magnetic_order": "none"}, "notes_on_the_results": {"notes": ["More than 3.5 Å below the face, neighbouring atoms move 0.5 Å against each other as the slab relaxes, so it may no longer be a piece of this crystal. So its figures are unreliable, and none is given as a value."], "on_the_method": {"known_error": "None applies, since it gives no value."}}, "run_times": {"this_property": ["The learned potential PET-OMat, first guess at the structure, which DFT may not use (28 atoms): 9 s on 4 vCPUs (AMD EPYC).", "The learned potential PET-OMat, screening and relaxations of candidate slabs, 5 runs: from 2.5 min to 9.9 min (both of those: at most 128 atoms, 1 face) on 16 vCPUs, summing to 32 min.", "r²SCAN single point, 17 runs: from 11 s (28 atoms, 42 k-points) to 7.5 min (168 atoms, 28 k-points, cell with vacuum) on 16 vCPUs (AMD EPYC), summing to 37 min.", "r²SCAN single point, 2 runs (28 atoms): 13 s (54 k-points) and 15 s (40 k-points) on 4 vCPUs (Intel Xeon).", "r²SCAN relaxation in a fixed cell, 4 runs (cell with vacuum): from 40 s (112 atoms, 4 k-points, 6 steps) to 4.9 min (168 atoms, 6 k-points, 12 steps) on 16 vCPUs (AMD EPYC), summing to 9.4 min.", "r²SCAN single point with band energies, 2 runs (168 atoms, cell with vacuum): 1.7 min (4 k-points, bands at 6 k-points) and 4.9 min (6 k-points, bands at 17 k-points) on 16 vCPUs (AMD EPYC).", "r²SCAN single point with band energies (28 atoms, 3×3×3 k-mesh, bands at 1 k-point): 9 s on 4 vCPUs (Intel Xeon).", "HSE06 single point with band energies (28 atoms, 3×3×3 k-mesh, bands at 3 k-points): 23 s on 16 vCPUs (AMD EPYC).", "HSE06 single point (112 atoms, 1 k-point, cell with vacuum): 59 s on 16 vCPUs (AMD EPYC).", "Together these used 23 vCPU-hours.", "These runs were for 4 cuts of its faces together."]}}